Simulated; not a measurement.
{"formula": "Ta3Mo2B6", "space_group": "Cmmm", "property": "Bader charges", "method": {"name": "r²SCAN, with Bader's analysis of the density", "program": "our DFT code", "known_error": "In our tests on over 100 crystals, our DFT code's and VASP's mean charges of an element differed by 0.01 e in the median, and by about 0.3 e at most, in perchlorates, where our DFT code's match a calculation with all the electrons."}, "notes": ["Sites are numbered by element in the order of the structure's list, and are given only where an element's atoms differ by 0.05 e or more.", "A Bader charge is not an oxidation state: in a salt it's usually smaller, and in an alloy it also counts how the atoms share the space.", "Our own script averages the atoms' charges, and gives any maximum of the density on a bond between two like atoms of a non-metal or metalloid to those atoms.", "Electrons between the atoms, as in an electride, count as an atom's unless the density has a maximum there.", "The values leave out spin–orbit coupling."], "values": {"mean_charges_e": {"Ta": 1.42, "Mo": 0.54, "B": -0.89}, "charges_of_unlike_sites_e": {"Ta1": 1.61, "Ta2": 1.32, "B1": -1.09, "B2": -0.79, "B3": -0.79}, "mean_basin_volumes_Å3": {"Ta": 11.8, "Mo": 13.4, "B": 8.5}}, "structure": {"cell": {"a": 3.114, "b": 22.539, "c": 3.23}, "sites": [["Ta", "2a", 0, 0, 0], ["Ta", "4j", 0, 0.1937, 0.5], ["Mo", "4i", 0, 0.3855, 0], ["B", "4i", 0, 0.2726, 0], ["B", "4j", 0, 0.0824, 0.5], ["B", "4j", 0, 0.4601, 0.5]], "relaxed_in": "r²SCAN", "starting_structure": "a guess, made by putting other elements into another crystal's structure, and relaxing or resizing it with learned potentials"}, "ground_state": {"method": "r²SCAN", "program": "our DFT code", "energy_above_hull_meV_per_atom": 8, "magnetic_order": "none"}, "run_times": {"this_property": ["Our DFT code, r²SCAN single point with Bader charges (11 atoms, 960 k-points): 14 s on 16 vCPUs (AMD EPYC)."]}}